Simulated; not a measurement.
{"material": "Pnma CaTiO₃(010) on Pnma Ba₃GeO(010)", "family": "junctions of semiconductors and insulators", "design": {"substrate": "Ba3GeO", "film": "CaTiO3", "fit": 1}, "method": "One abrupt interface between two stoichiometric slabs in vacuum, at 0 K, with the film strained to the substrate. Indices are on the axes of each space group's standard setting. Each crystal was relaxed beforehand in r²SCAN+rVV10 in VASP. The learned potential PET-MAD ranked its faces and endings, and with D3 chose the arrangement, and but for magnetic metals and some other magnets set the film's thinning and inner displacements and each slab's far face, which DFT holds as they are. r²SCAN+rVV10 in our DFT code (PAW, 480 eV, dipole correction) relaxed up to 6 Å on each side of the interface, and the same atoms of each slab alone, for up to three pairs of endings. The values are those of the pair with the highest work of separation less the cost of its two cuts, which is the potential's less what the bare slabs gain in DFT. Band edges are those of the unstrained bulk crystals in HSE06, plus any spin–orbit shift from r²SCAN in VASP, lined up by the atoms' potentials in each slab's middle, and followed to the interface along any field there.", "check_against_measurements": {"summary": "The valence offsets were compared with published measurements on 103 pairs, whatever face was measured, and the conduction offsets on 40, many of them derived from measured gaps. They were 0.91 and 0.93 eV off (root mean square). Half of the valence offsets were within 0.38 eV, but 19 missed by over 1 eV, and the worst by 3.9 eV. Sorted afterwards, those with a face that is said to be made neutral by a partly filled plane, or with a warning of a field, did no better than predicting no change, and those with a gap of over 6 eV were about 1.2 eV off. The work and the dipole are unchecked. About a fifth of the library was added after this comparison: most of its magnets, ordered alloys and semimetals, every crystal of over 24 atoms, and those with Pr, Nd or a noble gas.", "properties": {"valence offset": {"bar": "missed, with a mean error in a change of 0.92 eV, against a bar of 0.35 and 1.76 for predicting no change", "least_change_taken_as_resolved": "0.95 eV"}, "conduction offset": {"bar": "missed, with a mean error in a change of 0.70 eV, against a bar of 0.35 and 1.42 for predicting no change", "least_change_taken_as_resolved": "0.95 eV"}}}, "warnings": ["Nothing tests how far the two crystals would react in time, or whether this interface could be grown. Other faces, endings or oxygen contents can give very different values."], "caution": "Some of these results are doubtful; see the notes after them.", "substrate": {"formula": "Ba3GeO", "space_group": "Pnma", "lattice_lengths_A": [7.586, 10.701, 7.507], "face": "(010)", "cells_in_the_ending": 1, "outer_planes_before_relaxing": "O, Ba₂ at 0.4 Å, Ba₂Ge₂ at 2.7 Å (the cut goes through a plane of O₂, and leaves it partly filled, with O)", "on_the_relaxed_bare_face": "each element's outermost atom lies at a depth of 0.0 Å for O, 0.1 Å for Ba and 2.3 Å for Ge", "hse06_gap_eV": 0.58, "r2scan_rvv10_gap_without_spin_orbit_coupling_eV": 0.47, "spin_orbit_coupling_included": true, "bare_ionisation_energy_eV": 1.96, "bare_electron_affinity_eV": 1.38}, "film": {"formula": "CaTiO3", "space_group": "Pnma", "lattice_lengths_A": [5.444, 7.62, 5.363], "face": "(010)", "cells_in_the_ending": 1, "outer_planes_before_relaxing": "O₂, Ti₂ at 0.3 Å, O₂ at 0.6 Å, Ca₂O₂ at 2.2 Å", "on_the_relaxed_bare_face": "each element's outermost atom lies at a depth of 0.0 Å for O, 0.4 Å for Ti and 2.1 Å for Ca", "note": "The lattice lengths are the unstrained crystal's, and the bare levels the strained film's.", "hse06_gap_eV": 3.93, "r2scan_rvv10_gap_without_spin_orbit_coupling_eV": 2.82, "spin_orbit_coupling_included": false, "bare_ionisation_energy_eV": 7.64, "bare_electron_affinity_eV": 3.72}, "fit": "2 cells of CaTiO₃(010) on 1 of Ba₃GeO(010), with [10-1] along [001], in 57.0 Å² and 150 atoms; the film is strained by −0.3% and −2.1% in the plane and +0.9% along its normal", "values": {"valence_offset_eV": -3.6, "conduction_offset_eV": -0.26, "work_of_separation_J_per_m2": 1.54, "shortest_distance_across_A": 1.81, "interface_dipole_eV": 2.08, "alignment": "staggered (type II), with the lower conduction edge in CaTiO₃ and the higher valence edge in Ba₃GeO"}, "standard_errors": {"valence_offset_eV": 0.2, "conduction_offset_eV": 0.2, "interface_dipole_eV": 0.2}, "definitions": {"valence_offset_eV": "The film's valence edge less the substrate's.", "conduction_offset_eV": "The film's conduction edge less the substrate's.", "work_of_separation_J_per_m2": "The energy to part the interface into two relaxed slabs, with the film still strained.", "shortest_distance_across_A": "The shortest distance between an atom of the substrate and one of the film.", "interface_dipole_eV": "How far joining raises the film's levels against the substrate's, from where a common vacuum level puts them.", "standard_errors": "Rough allowances for tied endings, a field in a slab, charge in r²SCAN's bands or a semimetal's gap on the k-mesh. They aren't statistical, and leave out the method's own error."}, "search": ["the learned potential PET-MAD, with D3's dispersion, relaxed 64 placings of 2 pairs of endings, and has a work of separation of 1.56 J/m² for this one", "Ba₃GeO ends, before relaxing and in one cell of its face, in O, Ba₂ at 0.4 Å, Ba₂Ge₂ at 2.7 Å (the cut goes through a plane of O₂, and leaves it partly filled, with O)", "CaTiO₃ ends, before relaxing and in one cell of its face, in O₂, Ti₂ at 0.3 Å, O₂ at 0.6 Å, Ca₂O₂ at 2.2 Å"], "other_endings": ["in the same DFT with CaTiO₃ ending in Ca₂O₂, O₂ at 1.6 Å, Ti₂ at 1.9 Å, O₂ at 2.2 Å, which ranks 0.73 J/m² behind: valence offset −3.43 eV, conduction offset −0.08 eV, dipole −0.18 eV and work of separation 0.81 J/m², with a bare ionisation energy of 5.21 eV for CaTiO₃ and Ca–O nearest across (its joined cell's furthest atom, of O, moved 0.46 Å; less sure, for charge in r²SCAN's own bands)"], "bonding": "shortest distance across 1.81 Å (Ti–O, the film's atom first); contacts within 1.17 times their covalent radii and 0.7 Å of both atoms' shortest: Ti–O 1.8 per nm² at 1.81 Å, O–Ba 14.0 per nm² at 2.54–3.15 Å", "structure": {"cell_A": [[7.507, 0.0, 0.0], [0.0, 7.586, 0.0], [0.0, 0.0, 60.48]], "symbols": "O Ba Ba Ba Ba Ge Ge Ba Ba O O Ba Ba Ba Ba Ge Ge Ba Ba O O Ba Ba Ba Ba Ge Ge Ba Ba O O Ba Ba Ba Ba Ge Ge Ba Ba O O Ba Ba Ba Ba Ge Ge Ba Ba O Ca Ca O O O O Ti Ti O O Ca Ca O O O O Ti Ti O O Ca Ca O O O O Ti Ti O O Ca Ca O O O O Ti Ti O O Ca Ca O O O O Ti Ti O O Ca Ca O O O O Ti Ti O O Ca Ca O O O O Ti Ti O O Ca Ca O O O O Ti Ti O O Ca Ca O O O O Ti Ti O O Ca Ca O O O O Ti Ti O O", "substrate_atoms": 50, "positions_from_the_learned_potential_A": [[4.15, 3.68, 7.57], [5.69, 5.38, 7.74], [5.2, 1.67, 7.63], [0.66, 0.15, 9.89], [2.91, 3.92, 9.71], [7.21, 3.42, 9.86], [3.86, 7.31, 9.96], [5.33, 1.65, 12.12], [5.84, 5.4, 12.09], [0.06, 7.57, 12.45], [3.68, 3.78, 12.54], [2.14, 5.96, 12.94], [1.61, 2.16, 12.94], [6.97, 7.48, 15.21], [4.3, 3.69, 15.21], [0.07, 4.03, 15.21], [3.68, 0.24, 15.21], [1.61, 2.16, 17.48], [2.14, 5.96, 17.48], [3.75, 3.79, 17.89], [0.0, 0.0, 17.89], [5.9, 5.42, 18.29], [5.36, 1.63, 18.29], [0.54, 0.11, 20.56], [3.21, 3.9, 20.56], [7.44, 3.56, 20.56], [3.82, 7.35, 20.56], [5.36, 1.63, 22.83], [5.9, 5.42, 22.83], [0.0, 0.0, 23.24], [3.75, 3.79, 23.24], [2.14, 5.96, 23.64], [1.61, 2.16, 23.64], [6.97, 7.48, 25.91], [4.3, 3.69, 25.91], [0.07, 4.03, 25.91], [3.68, 0.24, 25.91], [1.61, 2.16, 28.18], [2.14, 5.96, 28.18], [3.7, 3.78, 28.55], [0.08, 0.0, 28.67], [5.84, 5.45, 29.03], [5.36, 1.65, 29.02], [0.77, 0.16, 31.3], [2.91, 3.93, 31.36], [7.3, 3.49, 31.12], [3.88, 7.27, 31.18], [5.51, 1.67, 33.37], [5.66, 5.36, 33.53], [3.88, 3.51, 33.63], [5.49, 1.41, 52.72], [1.6, 1.55, 52.73], [3.99, 7.19, 52.91], [3.56, 3.83, 52.91], [3.33, 1.64, 51.24], [1.82, 6.94, 51.25], [3.68, 3.5, 51.03], [3.67, 7.3, 51.03], [4.08, 5.43, 50.76], [5.58, 0.13, 50.74], [1.96, 5.55, 49.05], [5.69, 5.57, 49.05], [3.36, 7.52, 49.06], [3.9, 3.21, 49.06], [5.57, 0.06, 47.47], [4.01, 5.42, 47.46], [3.69, 7.32, 47.16], [3.69, 3.53, 47.16], [1.82, 7.01, 46.85], [3.38, 1.64, 46.87], [5.4, 1.52, 45.24], [1.7, 1.47, 45.24], [4.05, 7.12, 45.24], [3.47, 3.88, 45.24], [3.38, 1.63, 43.61], [1.82, 7.0, 43.63], [3.69, 3.53, 43.32], [3.69, 7.32, 43.32], [4.01, 5.42, 43.02], [5.57, 0.05, 43.0], [1.98, 5.54, 41.39], [5.69, 5.59, 41.39], [3.34, 7.52, 41.39], [3.92, 3.18, 41.39], [5.58, 0.02, 39.82], [4.0, 5.42, 39.73], [3.71, 7.34, 39.56], [3.69, 3.55, 39.48], [1.82, 7.01, 39.1], [3.4, 1.61, 39.24], [5.3, 1.7, 37.51], [1.82, 1.48, 37.59], [4.12, 7.18, 37.56], [3.5, 3.72, 37.57], [3.54, 1.62, 35.79], [1.81, 7.16, 36.0], [3.53, 3.52, 35.41], [3.69, 7.26, 35.81], [3.93, 5.44, 35.54], [5.58, 7.47, 35.15], [1.74, 5.21, 52.72], [5.36, 5.34, 52.73], [0.24, 3.4, 52.91], [7.31, 0.03, 52.91], [7.08, 5.43, 51.24], [5.58, 3.15, 51.25], [7.44, 7.29, 51.03], [7.43, 3.51, 51.03], [0.32, 1.64, 50.76], [1.82, 3.92, 50.74], [5.72, 1.75, 49.05], [1.94, 1.78, 49.05], [7.11, 3.73, 49.06], [0.15, 7.0, 49.06], [1.81, 3.85, 47.47], [0.25, 1.63, 47.46], [7.45, 3.53, 47.16], [7.45, 7.32, 47.16], [5.57, 3.21, 46.85], [7.13, 5.43, 46.87], [1.65, 5.32, 45.24], [5.45, 5.26, 45.24], [0.29, 3.33, 45.24], [7.22, 0.08, 45.24], [7.13, 5.43, 43.61], [5.57, 3.21, 43.63], [7.45, 7.32, 43.32], [7.45, 3.53, 43.32], [0.25, 1.63, 43.02], [1.81, 3.85, 43.0], [5.74, 1.74, 41.39], [1.93, 1.79, 41.39], [7.09, 3.73, 41.39], [0.16, 6.97, 41.39], [1.8, 3.85, 39.75], [0.26, 1.62, 39.78], [7.43, 3.56, 39.55], [7.48, 7.33, 39.55], [5.58, 3.21, 39.19], [7.14, 5.42, 39.12], [1.71, 5.25, 37.49], [5.44, 5.17, 37.48], [0.24, 3.21, 37.54], [7.13, 0.19, 37.56], [7.22, 5.47, 35.87], [5.63, 3.34, 35.72], [7.39, 7.34, 35.86], [7.5, 3.33, 35.75], [0.16, 1.58, 35.15], [1.74, 3.86, 35.39]], "relaxed_positions_A": [[4.15, 3.68, 7.57], [5.69, 5.38, 7.74], [5.2, 1.67, 7.63], [0.66, 0.15, 9.89], [2.91, 3.92, 9.71], [7.21, 3.42, 9.86], [3.86, 7.31, 9.96], [5.33, 1.65, 12.12], [5.84, 5.4, 12.09], [0.06, 7.57, 12.45], [3.68, 3.78, 12.54], [2.14, 5.96, 12.94], [1.61, 2.16, 12.94], [6.97, 7.48, 15.21], [4.3, 3.69, 15.21], [0.07, 4.03, 15.21], [3.68, 0.24, 15.21], [1.61, 2.16, 17.48], [2.14, 5.96, 17.48], [3.75, 3.79, 17.89], [0.0, 0.0, 17.89], [5.9, 5.42, 18.29], [5.36, 1.63, 18.29], [0.54, 0.11, 20.56], [3.21, 3.9, 20.56], [7.44, 3.56, 20.56], [3.82, 7.35, 20.56], [5.36, 1.63, 22.83], [5.9, 5.42, 22.83], [0.0, 0.0, 23.24], [3.75, 3.79, 23.24], [2.14, 5.96, 23.64], [1.61, 2.16, 23.64], [6.97, 7.48, 25.91], [4.3, 3.69, 25.91], [0.07, 4.03, 25.91], [3.68, 0.24, 25.91], [1.61, 2.16, 28.18], [2.14, 5.96, 28.18], [3.7, 3.79, 28.56], [0.08, 0.0, 28.69], [5.81, 5.49, 29.0], [5.39, 1.71, 29.0], [0.7, 0.07, 31.25], [2.94, 3.86, 31.31], [7.28, 3.57, 31.11], [3.88, 7.33, 31.15], [5.52, 1.69, 33.37], [5.61, 5.41, 33.51], [3.85, 3.51, 33.64], [5.5, 1.42, 52.76], [1.61, 1.56, 52.76], [4.0, 7.2, 52.95], [3.57, 3.83, 52.95], [3.33, 1.64, 51.28], [1.83, 6.95, 51.28], [3.69, 3.51, 51.07], [3.68, 7.31, 51.07], [4.08, 5.44, 50.79], [5.59, 0.13, 50.78], [1.97, 5.55, 49.08], [5.7, 5.57, 49.08], [3.37, 7.53, 49.1], [3.91, 3.21, 49.1], [5.58, 0.06, 47.51], [4.01, 5.43, 47.49], [3.7, 7.33, 47.2], [3.7, 3.53, 47.19], [1.83, 7.01, 46.88], [3.39, 1.64, 46.9], [5.41, 1.53, 45.27], [1.71, 1.47, 45.27], [4.06, 7.12, 45.27], [3.48, 3.88, 45.27], [3.39, 1.64, 43.64], [1.83, 7.01, 43.66], [3.7, 3.53, 43.35], [3.7, 7.33, 43.35], [4.02, 5.43, 43.06], [5.58, 0.06, 43.04], [1.99, 5.54, 41.43], [5.69, 5.59, 41.43], [3.35, 7.53, 41.43], [3.92, 3.19, 41.43], [5.58, 0.03, 39.87], [4.01, 5.43, 39.78], [3.73, 7.34, 39.57], [3.69, 3.55, 39.49], [1.82, 7.0, 39.13], [3.38, 1.61, 39.26], [5.31, 1.7, 37.51], [1.81, 1.5, 37.59], [4.15, 7.18, 37.59], [3.51, 3.73, 37.6], [3.55, 1.62, 35.83], [1.81, 7.16, 36.1], [3.54, 3.52, 35.42], [3.67, 7.27, 35.84], [3.93, 5.46, 35.55], [5.59, 7.49, 35.18], [1.74, 5.21, 52.76], [5.36, 5.35, 52.76], [0.24, 3.4, 52.95], [7.32, 0.04, 52.95], [7.09, 5.44, 51.28], [5.58, 3.16, 51.28], [7.44, 7.3, 51.07], [7.43, 3.52, 51.07], [0.33, 1.65, 50.79], [1.83, 3.92, 50.78], [5.73, 1.76, 49.08], [1.95, 1.78, 49.08], [7.12, 3.73, 49.1], [0.16, 7.01, 49.1], [1.82, 3.85, 47.51], [0.26, 1.64, 47.49], [7.45, 3.53, 47.2], [7.45, 7.33, 47.19], [5.58, 3.22, 46.88], [7.14, 5.43, 46.9], [1.66, 5.32, 45.27], [5.46, 5.26, 45.27], [0.3, 3.33, 45.27], [7.23, 0.09, 45.27], [7.14, 5.43, 43.64], [5.58, 3.22, 43.66], [7.45, 7.33, 43.35], [7.46, 3.53, 43.35], [0.26, 1.64, 43.06], [1.82, 3.85, 43.04], [5.74, 1.75, 41.43], [1.94, 1.8, 41.43], [7.1, 3.74, 41.43], [0.17, 6.98, 41.43], [1.81, 3.86, 39.78], [0.28, 1.63, 39.81], [7.43, 3.55, 39.56], [7.48, 7.33, 39.55], [5.58, 3.2, 39.23], [7.13, 5.42, 39.15], [1.7, 5.25, 37.51], [5.44, 5.19, 37.49], [0.21, 3.22, 37.56], [7.12, 0.18, 37.59], [7.23, 5.47, 35.88], [5.62, 3.35, 35.74], [7.39, 7.35, 35.87], [7.5, 3.36, 35.76], [0.17, 1.58, 35.21], [1.76, 3.86, 35.46]], "largest_force_eV_per_A": 0.053}, "notes_on_the_results": {"warnings": ["Ba₃GeO's bare levels, and so the dipole, are those of its partly filled plane, and may be far from a real surface's. So may the line-up, where the crystals hardly bond.", "The slab of CaTiO₃ carries a field, by which its levels are put 0.16 eV lower at the interface than in its middle. The values are less sure for that.", "In r²SCAN's narrower gaps the two crystals' bands overlap, so charge that passes between them may make the offsets too small."]}, "run_times": ["structure search with the learned potential PET-MAD and D3 (150 atoms): 445 s on 16 vCPUs (AMD EPYC).", "r²SCAN+rVV10 potentials and edges of a bulk crystal in our DFT code, 2 runs (20 atoms): 10 to 20 s each on 16 vCPUs (AMD EPYC, Intel Xeon).", "HSE06 band edges of a bulk crystal in our DFT code, 2 runs (20 atoms): 7 to 12 s each on 60 vCPUs (AMD EPYC).", "r²SCAN+rVV10 relaxation of a slab in our DFT code, 5 runs (50 to 150 atoms): 48 to 523 s each on 16 vCPUs (AMD EPYC).", "r²SCAN+rVV10 single point of a slab in our DFT code, 4 runs (100 to 150 atoms): 74 to 285 s each on 16 vCPUs (AMD EPYC).", "r²SCAN+rVV10 single point of a slab in our DFT code (50 atoms): 158 s on 16 vCPUs (AMD EPYC)."]}